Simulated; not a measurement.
{"material": "I4₁/amd TbPO₄(100) on I4/mmm La₂O₂Te(101)", "family": "junctions of semiconductors and insulators", "design": {"substrate": "La2O2Te", "film": "TbPO4", "fit": 1}, "method": "One abrupt interface between two stoichiometric slabs in vacuum, at 0 K, with the film strained to the substrate. Indices are on the axes of each space group's standard setting. Each crystal was relaxed beforehand in r²SCAN+rVV10 in VASP. The learned potential PET-MAD ranked its faces and endings, and with D3 chose the arrangement, and but for magnetic metals and some other magnets set the film's thinning and inner displacements and each slab's far face, which DFT holds as they are. r²SCAN+rVV10 in our DFT code (PAW, 480 eV, dipole correction) relaxed up to 6 Å on each side of the interface, and the same atoms of each slab alone, for up to three pairs of endings. The values are those of the pair with the highest work of separation less the cost of its two cuts, which is the potential's less what the bare slabs gain in DFT. Band edges are those of the unstrained bulk crystals in HSE06, plus any spin–orbit shift from r²SCAN in VASP, lined up by the atoms' potentials in each slab's middle, and followed to the interface along any field there.", "check_against_measurements": {"summary": "The valence offsets were compared with published measurements on 103 pairs, whatever face was measured, and the conduction offsets on 40, many of them derived from measured gaps. They were 0.91 and 0.93 eV off (root mean square). Half of the valence offsets were within 0.38 eV, but 19 missed by over 1 eV, and the worst by 3.9 eV. Sorted afterwards, those with a face that is said to be made neutral by a partly filled plane, or with a warning of a field, did no better than predicting no change, and those with a gap of over 6 eV were about 1.2 eV off. The work and the dipole are unchecked. About a fifth of the library was added after this comparison: most of its magnets, ordered alloys and semimetals, every crystal of over 24 atoms, and those with Pr, Nd or a noble gas.", "properties": {"valence offset": {"bar": "missed, with a mean error in a change of 0.92 eV, against a bar of 0.35 and 1.76 for predicting no change", "least_change_taken_as_resolved": "0.95 eV"}, "conduction offset": {"bar": "missed, with a mean error in a change of 0.70 eV, against a bar of 0.35 and 1.42 for predicting no change", "least_change_taken_as_resolved": "0.95 eV"}}}, "known_limit": "Where our DFT code holds a lanthanide's 4f shell in the core, it uses pslibrary's PAW files with an added f projector. That projector was set by agreement with VASP, so a repeat in VASP isn't wholly independent. Our DFT code often warns that a k-mesh, which is shifted off Γ, lacks the crystal's symmetry. For 107 bulk crystals with that warning, the HSE06 gaps were within 0.1 eV of VASP's. Its effect on the slabs is untested.", "warnings": ["The 4f electrons of Tb are held in the core, as for a trivalent atom, by pslibrary's PAW files with an added f projector that was set by agreement with VASP.", "Nothing tests how far the two crystals would react in time, or whether this interface could be grown. Other faces, endings or oxygen contents can give very different values."], "caution": "Some of these results are doubtful; see the notes after them.", "substrate": {"formula": "La2O2Te", "space_group": "I4/mmm", "lattice_lengths_A": [4.113, 4.113, 13.07], "face": "(101)", "cells_in_the_ending": 1, "outer_planes_before_relaxing": "La, O at 0.4 Å, Te at 1.3 Å, O at 2.3 Å", "on_the_relaxed_bare_face": "each element's outermost atom lies at a depth of 0.0 Å for La, 0.1 Å for O and 1.1 Å for Te", "hse06_gap_eV": 2.62, "r2scan_rvv10_gap_without_spin_orbit_coupling_eV": 2.46, "spin_orbit_coupling_included": true, "bare_ionisation_energy_eV": 2.99, "bare_electron_affinity_eV": 0.37}, "film": {"formula": "TbPO4", "space_group": "I4_1/amd", "lattice_lengths_A": [6.882, 6.882, 6.04], "face": "(100)", "cells_in_the_ending": 1, "outer_planes_before_relaxing": "O₂, Tb₂P₂O₄ at 1.2 Å, O₂ at 2.4 Å", "on_the_relaxed_bare_face": "each element's outermost atom lies at a depth of 0.0 Å for O, 1.1 Å for P and 1.2 Å for Tb", "note": "The lattice lengths are the unstrained crystal's, and the bare levels the strained film's.", "hse06_gap_eV": 7.91, "r2scan_rvv10_gap_without_spin_orbit_coupling_eV": 6.7, "spin_orbit_coupling_included": true, "bare_ionisation_energy_eV": 8.74, "bare_electron_affinity_eV": 0.83}, "fit": "2 cells of TbPO₄(100) on 3 of La₂O₂Te(101), with [011] along [1-3-1], in 84.5 Å² and 219 atoms; the film is strained by +2.1% and −0.4% in the plane and −0.5% along its normal", "values": {"valence_offset_eV": -4.28, "conduction_offset_eV": 1.01, "work_of_separation_J_per_m2": 0.72, "shortest_distance_across_A": 2.17, "interface_dipole_eV": 1.47, "alignment": "straddling (type I), with the lower conduction edge in La₂O₂Te and the higher valence edge in La₂O₂Te"}, "standard_errors": {}, "definitions": {"valence_offset_eV": "The film's valence edge less the substrate's.", "conduction_offset_eV": "The film's conduction edge less the substrate's.", "work_of_separation_J_per_m2": "The energy to part the interface into two relaxed slabs, with the film still strained.", "shortest_distance_across_A": "The shortest distance between an atom of the substrate and one of the film.", "interface_dipole_eV": "How far joining raises the film's levels against the substrate's, from where a common vacuum level puts them."}, "search": ["the learned potential PET-MAD, with D3's dispersion, relaxed 32 placings, and has a work of separation of 0.75 J/m² for this one", "La₂O₂Te ends, before relaxing and in one cell of its face, in La, O at 0.4 Å, Te at 1.3 Å, O at 2.3 Å", "TbPO₄ ends, before relaxing and in one cell of its face, in O₂, Tb₂P₂O₄ at 1.2 Å, O₂ at 2.4 Å", "the potential has no spin, and was given Y in place of Tb"], "other_endings": [], "bonding": "shortest distance across 2.17 Å (Tb–O, the film's atom first); contacts within 1.17 times their covalent radii and 0.7 Å of both atoms' shortest: Tb–O 1.2 per nm² at 2.17 Å, O–La 4.7 per nm² at 2.53–2.71 Å, Tb–La 2.4 per nm² at 3.92–4.01 Å", "structure": {"cell_A": [[-6.17, -6.851, 0.0], [6.17, -6.851, 0.0], [0.0, 0.0, 53.76]], "symbols": "La O Te O La La O Te O La La O Te O La La O Te O La La O Te O La La O Te O La La O Te O La La O Te O La La O Te O La La O Te O La La O Te O La La O Te O La La O Te O La La O Te O La La O Te O La O O Tb Tb P P O O O O O O O O Tb Tb P P O O O O O O O O Tb Tb P P O O O O O O O O Tb Tb P P O O O O O O O O Tb Tb P P O O O O O O O O Tb Tb P P O O O O O O O O Tb Tb P P O O O O O O O O Tb Tb P P O O O O O O O O Tb Tb P P O O O O O O O O Tb Tb P P O O O O O O O O Tb Tb P P O O O O O O O O Tb Tb P P O O O O O O", "substrate_atoms": 75, "positions_from_the_learned_potential_A": [[-2.06, -6.45, 7.2], [-0.0, -5.45, 7.33], [4.11, -8.89, 8.26], [-2.06, -5.72, 9.3], [0.0, -4.55, 9.55], [-0.0, -0.61, 10.93], [-0.0, -6.27, 11.23], [-2.06, -3.15, 12.21], [-0.0, -0.03, 13.19], [0.0, -5.74, 13.55], [-0.0, -1.79, 14.79], [4.11, -7.5, 15.15], [-2.06, -4.38, 16.13], [-0.0, -1.26, 17.11], [4.11, -6.98, 17.47], [-0.0, -3.02, 18.71], [4.11, -8.73, 19.07], [-2.06, -5.62, 20.05], [-0.04, -2.48, 21.02], [4.1, -8.19, 21.38], [-0.03, -4.21, 22.74], [-2.17, -3.05, 23.04], [-2.08, -6.74, 23.79], [0.09, -3.22, 24.77], [-1.97, -2.23, 25.25], [2.06, -6.45, 7.2], [4.11, -5.45, 7.33], [-4.11, -8.89, 8.26], [2.06, -5.72, 9.3], [-2.06, -11.4, 9.55], [-2.06, -7.46, 10.93], [4.11, -6.27, 11.23], [2.06, -3.15, 12.21], [-2.06, -6.88, 13.19], [4.11, -5.74, 13.55], [-2.06, -8.64, 14.79], [-4.11, -7.5, 15.15], [2.06, -4.38, 16.13], [-2.06, -8.12, 17.11], [-4.11, -6.98, 17.47], [-2.06, -9.87, 18.71], [-4.11, -8.73, 19.07], [2.06, -5.62, 20.05], [-2.01, -9.35, 21.01], [-4.11, -8.16, 21.32], [-2.04, -11.08, 22.7], [2.06, -3.05, 22.85], [2.01, -6.76, 24.15], [-2.16, -10.15, 24.75], [-4.1, -9.07, 24.94], [-0.0, -13.3, 7.2], [-4.11, -5.45, 7.33], [0.0, -8.89, 8.26], [0.0, -12.57, 9.3], [2.06, -11.4, 9.55], [2.06, -7.46, 10.93], [-4.11, -6.27, 11.23], [-0.0, -10.0, 12.21], [2.06, -6.88, 13.19], [-4.11, -5.74, 13.55], [2.06, -8.64, 14.79], [0.0, -7.5, 15.15], [0.0, -11.23, 16.13], [2.06, -8.12, 17.11], [0.0, -6.98, 17.47], [2.06, -9.87, 18.71], [-0.0, -8.73, 19.07], [-0.0, -12.47, 20.05], [2.07, -9.37, 21.01], [0.01, -8.2, 21.4], [2.08, -11.12, 22.58], [0.12, -9.94, 23.05], [0.1, -13.48, 24.01], [2.14, -10.08, 26.01], [-0.09, -9.31, 25.31], [1.66, -7.26, 46.56], [2.09, -3.83, 46.56], [-2.1, -10.68, 45.34], [-0.32, -7.25, 45.33], [-3.49, -7.25, 45.45], [1.08, -3.83, 45.45], [-2.48, -6.07, 45.46], [0.06, -5.01, 45.46], [-2.48, -8.44, 45.46], [0.06, -9.5, 45.46], [1.99, -3.83, 44.17], [1.76, -7.25, 44.17], [-1.43, -10.68, 43.17], [-0.99, -7.25, 43.17], [1.12, -7.25, 41.98], [2.63, -10.68, 41.98], [-0.44, -3.83, 41.98], [-1.97, -7.25, 41.98], [0.52, -9.48, 41.98], [-2.94, -8.46, 41.98], [0.52, -5.03, 41.98], [-2.94, -6.05, 41.97], [-1.01, -7.25, 40.77], [-1.4, -10.68, 40.77], [1.68, -7.26, 39.75], [2.07, -3.83, 39.75], [-1.98, -3.83, 38.55], [-0.44, -7.26, 38.55], [-3.52, -7.25, 38.55], [1.1, -3.83, 38.55], [-2.56, -6.05, 38.55], [0.14, -5.03, 38.55], [-2.56, -8.46, 38.55], [0.14, -9.48, 38.55], [2.07, -3.83, 37.35], [1.68, -7.25, 37.35], [-1.4, -3.83, 36.33], [-1.01, -7.25, 36.33], [1.11, -7.25, 35.13], [2.65, -10.68, 35.13], [-0.44, -3.83, 35.13], [-1.98, -7.25, 35.13], [0.53, -9.47, 35.13], [-2.94, -8.46, 35.13], [0.53, -5.03, 35.13], [-2.94, -6.05, 35.13], [-1.01, -7.25, 33.93], [-1.4, -10.68, 33.93], [1.68, -7.26, 32.9], [2.07, -3.83, 32.9], [-1.99, -3.83, 31.7], [-0.45, -7.26, 31.74], [-3.51, -7.26, 31.71], [1.09, -3.83, 31.72], [-2.55, -6.06, 31.7], [0.13, -5.03, 31.7], [-2.55, -8.46, 31.7], [0.15, -9.48, 31.68], [2.07, -3.83, 30.51], [1.66, -7.22, 30.51], [-1.27, -3.82, 29.48], [-1.11, -7.24, 29.44], [1.05, -7.24, 28.38], [2.67, -10.7, 28.08], [-0.37, -3.83, 28.23], [-1.99, -7.31, 28.16], [0.56, -9.48, 28.38], [-3.02, -8.49, 28.13], [0.63, -5.03, 28.2], [-2.98, -6.12, 28.06], [-0.94, -7.44, 27.05], [-1.32, -10.65, 27.19], [-4.51, -7.26, 46.56], [2.09, -10.68, 46.56], [-2.1, -3.83, 45.34], [-0.32, -0.4, 45.33], [2.67, -7.25, 45.45], [1.08, -10.68, 45.45], [3.69, -6.07, 45.46], [0.06, -11.87, 45.46], [3.69, -8.44, 45.46], [0.06, -2.65, 45.46], [1.99, -10.68, 44.17], [-4.41, -7.25, 44.17], [-1.43, -3.83, 43.17], [5.18, -7.25, 43.17], [-5.05, -7.25, 41.98], [2.63, -3.83, 41.98], [-0.44, -10.68, 41.98], [4.2, -7.25, 41.98], [0.52, -2.63, 41.98], [3.23, -8.46, 41.98], [0.52, -11.88, 41.98], [3.23, -6.05, 41.97], [5.16, -7.25, 40.77], [-1.4, -3.83, 40.77], [-4.49, -7.26, 39.75], [2.07, -10.68, 39.75], [-1.98, -10.68, 38.55], [5.73, -7.26, 38.55], [2.65, -7.25, 38.55], [1.1, -10.68, 38.55], [3.61, -6.05, 38.55], [0.14, -11.89, 38.55], [3.61, -8.46, 38.55], [0.14, -2.62, 38.55], [2.07, -10.68, 37.35], [-4.49, -7.25, 37.35], [-1.4, -10.68, 36.33], [5.16, -7.25, 36.33], [-5.06, -7.25, 35.13], [2.65, -3.83, 35.13], [-0.44, -10.68, 35.13], [4.19, -7.25, 35.13], [0.53, -2.62, 35.13], [3.23, -8.46, 35.13], [0.53, -11.89, 35.13], [3.22, -6.05, 35.13], [5.16, -7.25, 33.93], [-1.4, -3.83, 33.93], [-4.49, -7.26, 32.9], [2.07, -10.68, 32.9], [-1.96, -10.68, 31.79], [5.72, -7.25, 31.76], [2.65, -7.25, 31.71], [1.13, -10.68, 31.69], [3.61, -6.05, 31.7], [0.15, -11.89, 31.7], [3.61, -8.45, 31.68], [0.14, -2.62, 31.7], [2.1, -10.69, 30.49], [-4.48, -7.27, 30.5], [-1.38, -10.73, 29.59], [5.13, -7.26, 29.52], [-5.14, -7.24, 28.39], [2.76, -3.88, 28.44], [-0.39, -10.7, 28.39], [4.17, -7.28, 28.3], [0.67, -2.65, 28.14], [3.15, -8.45, 28.29], [0.58, -11.9, 28.34], [3.2, -6.07, 28.27], [5.13, -7.38, 27.12], [-1.37, -3.8, 27.09]], "relaxed_positions_A": [[-2.06, -6.45, 7.2], [-0.0, -5.45, 7.33], [4.11, -8.89, 8.26], [-2.06, -5.72, 9.3], [0.0, -4.55, 9.55], [-0.0, -0.61, 10.93], [-0.0, -6.27, 11.23], [-2.06, -3.15, 12.21], [0.0, -0.03, 13.19], [0.0, -5.74, 13.55], [0.0, -1.79, 14.79], [4.11, -7.5, 15.15], [-2.06, -4.38, 16.13], [0.0, -1.26, 17.11], [4.11, -6.98, 17.47], [0.0, -3.02, 18.71], [4.11, -8.73, 19.07], [-2.06, -5.62, 20.05], [-0.05, -2.5, 21.04], [4.11, -8.19, 21.38], [-0.04, -4.22, 22.77], [-2.18, -3.06, 23.08], [-2.07, -6.77, 23.81], [0.08, -3.22, 24.83], [-1.96, -2.24, 25.27], [2.06, -6.45, 7.2], [4.11, -5.45, 7.33], [-4.11, -8.89, 8.26], [2.06, -5.72, 9.3], [-2.06, -11.4, 9.55], [-2.06, -7.46, 10.93], [4.11, -6.27, 11.23], [2.06, -3.15, 12.21], [-2.06, -6.88, 13.19], [4.11, -5.74, 13.55], [-2.06, -8.64, 14.79], [-4.11, -7.5, 15.15], [2.06, -4.38, 16.13], [-2.06, -8.12, 17.11], [-4.11, -6.98, 17.47], [-2.06, -9.87, 18.71], [-4.11, -8.73, 19.07], [2.06, -5.62, 20.05], [-2.01, -9.37, 21.03], [-4.11, -8.17, 21.33], [-2.05, -11.09, 22.72], [2.05, -3.08, 22.88], [1.97, -6.75, 24.35], [-2.15, -10.17, 24.79], [-4.1, -9.07, 24.96], [-0.0, -13.3, 7.2], [-4.11, -5.45, 7.33], [0.0, -8.89, 8.26], [0.0, -12.57, 9.3], [2.06, -11.4, 9.55], [2.06, -7.46, 10.93], [-4.11, -6.27, 11.23], [0.0, -10.0, 12.21], [2.06, -6.88, 13.19], [-4.11, -5.74, 13.55], [2.06, -8.64, 14.79], [0.0, -7.5, 15.15], [0.0, -11.23, 16.13], [2.06, -8.12, 17.11], [0.0, -6.98, 17.47], [2.06, -9.87, 18.71], [0.0, -8.73, 19.07], [0.0, -12.47, 20.05], [2.06, -9.37, 21.03], [-0.0, -8.2, 21.41], [2.08, -11.15, 22.58], [0.12, -9.95, 23.08], [0.06, -13.52, 23.92], [2.13, -10.1, 26.08], [-0.1, -9.31, 25.31], [1.66, -7.27, 46.61], [2.1, -3.84, 46.61], [-2.09, -10.7, 45.39], [-0.32, -7.27, 45.38], [-3.49, -7.27, 45.5], [1.08, -3.84, 45.5], [-2.47, -6.08, 45.51], [0.07, -5.03, 45.51], [-2.47, -8.45, 45.51], [0.07, -9.51, 45.51], [1.99, -3.84, 44.22], [1.77, -7.27, 44.22], [-1.43, -10.7, 43.22], [-0.98, -7.27, 43.22], [1.13, -7.27, 42.03], [2.63, -10.69, 42.03], [-0.44, -3.84, 42.03], [-1.97, -7.27, 42.03], [0.53, -9.49, 42.03], [-2.93, -8.47, 42.03], [0.53, -5.05, 42.03], [-2.94, -6.07, 42.02], [-1.01, -7.27, 40.83], [-1.4, -10.7, 40.83], [1.69, -7.27, 39.8], [2.08, -3.84, 39.8], [-1.97, -3.84, 38.6], [-0.43, -7.27, 38.6], [-3.52, -7.27, 38.6], [1.11, -3.84, 38.6], [-2.55, -6.06, 38.6], [0.15, -5.05, 38.6], [-2.55, -8.47, 38.6], [0.15, -9.49, 38.6], [2.08, -3.84, 37.4], [1.69, -7.27, 37.4], [-1.4, -3.85, 36.38], [-1.01, -7.27, 36.38], [1.11, -7.27, 35.18], [2.65, -10.7, 35.18], [-0.43, -3.84, 35.18], [-1.97, -7.27, 35.18], [0.53, -9.49, 35.18], [-2.94, -8.47, 35.18], [0.53, -5.05, 35.18], [-2.94, -6.06, 35.18], [-1.01, -7.27, 33.98], [-1.4, -10.7, 33.98], [1.69, -7.27, 32.95], [2.08, -3.84, 32.95], [-1.98, -3.84, 31.71], [-0.44, -7.28, 31.74], [-3.51, -7.27, 31.75], [1.11, -3.85, 31.76], [-2.55, -6.08, 31.75], [0.15, -5.05, 31.76], [-2.55, -8.48, 31.76], [0.15, -9.5, 31.74], [2.09, -3.84, 30.56], [1.66, -7.25, 30.55], [-1.24, -3.83, 29.54], [-1.1, -7.28, 29.49], [1.08, -7.28, 28.34], [2.67, -10.73, 28.08], [-0.36, -3.86, 28.27], [-1.98, -7.34, 28.2], [0.56, -9.51, 28.46], [-3.01, -8.52, 28.16], [0.63, -5.07, 28.25], [-2.97, -6.15, 28.12], [-0.93, -7.46, 27.1], [-1.32, -10.68, 27.24], [-4.51, -7.27, 46.61], [2.1, -10.69, 46.61], [-2.09, -3.84, 45.39], [-0.32, -0.42, 45.38], [2.68, -7.27, 45.5], [1.08, -10.7, 45.5], [3.7, -6.08, 45.51], [0.07, -11.88, 45.51], [3.7, -8.45, 45.51], [0.07, -2.66, 45.51], [1.99, -10.7, 44.22], [-4.4, -7.27, 44.22], [-1.43, -3.85, 43.22], [5.19, -7.27, 43.22], [-5.04, -7.27, 42.03], [2.63, -3.84, 42.03], [-0.44, -10.7, 42.03], [4.2, -7.27, 42.03], [0.53, -2.64, 42.03], [3.23, -8.47, 42.03], [0.53, -11.9, 42.03], [3.23, -6.07, 42.02], [5.16, -7.27, 40.83], [-1.4, -3.84, 40.83], [-4.48, -7.27, 39.8], [2.08, -10.69, 39.8], [-1.97, -10.7, 38.6], [5.74, -7.27, 38.6], [2.65, -7.27, 38.6], [1.11, -10.7, 38.6], [3.62, -6.06, 38.6], [0.15, -11.9, 38.6], [3.62, -8.47, 38.6], [0.15, -2.64, 38.6], [2.08, -10.7, 37.4], [-4.48, -7.27, 37.4], [-1.4, -10.7, 36.38], [5.16, -7.27, 36.38], [-5.06, -7.27, 35.18], [2.65, -3.84, 35.18], [-0.43, -10.7, 35.18], [4.19, -7.27, 35.18], [0.53, -2.64, 35.18], [3.23, -8.47, 35.18], [0.53, -11.9, 35.18], [3.23, -6.06, 35.18], [5.16, -7.27, 33.98], [-1.4, -3.84, 33.98], [-4.48, -7.27, 32.95], [2.08, -10.69, 32.95], [-1.96, -10.7, 31.81], [5.73, -7.27, 31.78], [2.64, -7.27, 31.75], [1.13, -10.7, 31.73], [3.61, -6.06, 31.75], [0.15, -11.9, 31.76], [3.61, -8.47, 31.74], [0.15, -2.64, 31.76], [2.1, -10.71, 30.54], [-4.48, -7.29, 30.55], [-1.38, -10.75, 29.63], [5.16, -7.3, 29.58], [-5.12, -7.28, 28.4], [2.76, -3.92, 28.42], [-0.39, -10.72, 28.44], [4.19, -7.33, 28.36], [0.68, -2.69, 28.18], [3.18, -8.49, 28.37], [0.57, -11.93, 28.4], [3.23, -6.11, 28.34], [5.15, -7.42, 27.18], [-1.36, -3.84, 27.13]], "largest_force_eV_per_A": 0.066}, "notes_on_the_results": {"warnings": ["The joined cell has rearranged, moving an atom of O in La₂O₂Te by 1.2 Å, and another search could end elsewhere."]}, "run_times": ["structure search with the learned potential PET-MAD and D3 (219 atoms): 655 s on 16 vCPUs (AMD EPYC).", "r²SCAN+rVV10 potentials and edges of a bulk crystal in our DFT code, 2 runs (5 to 12 atoms): 5 to 6 s each on 16 vCPUs (AMD EPYC).", "HSE06 band edges of a bulk crystal in our DFT code (5 atoms): 17 s on 16 vCPUs (Intel Xeon).", "HSE06 band edges of a bulk crystal in our DFT code (12 atoms): 36 s on 16 vCPUs (AMD EPYC).", "r²SCAN+rVV10 relaxation of a slab in our DFT code, 3 runs (75 to 219 atoms): 85 to 1,006 s each on 16 vCPUs (Intel Xeon).", "r²SCAN+rVV10 single point of a slab in our DFT code, 3 runs (75 to 219 atoms): 62 to 296 s each on 16 vCPUs (Intel Xeon)."]}